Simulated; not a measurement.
{"material": "Cmc2₁ Si₂N₂O(110) on Ia-3 In₂O₃(100)", "family": "junctions of semiconductors and insulators", "design": {"substrate": "In2O3", "film": "Si2N2O", "fit": 1}, "method": "One abrupt interface between two stoichiometric slabs in vacuum, at 0 K, with the film strained to the substrate. Indices are on the axes of each space group's standard setting. Each crystal was relaxed beforehand in r²SCAN+rVV10 in VASP. The learned potential PET-MAD ranked its faces and endings, and with D3 chose the arrangement, and but for magnetic metals and some other magnets set the film's thinning and inner displacements and each slab's far face, which DFT holds as they are. r²SCAN+rVV10 in our DFT code (PAW, 480 eV, dipole correction) relaxed up to 6 Å on each side of the interface, and the same atoms of each slab alone, for up to three pairs of endings. The values are those of the pair with the highest work of separation less the cost of its two cuts, which is the potential's less what the bare slabs gain in DFT. Band edges are those of the unstrained bulk crystals in HSE06, plus any spin–orbit shift from r²SCAN in VASP, lined up by the atoms' potentials in each slab's middle, and followed to the interface along any field there.", "check_against_measurements": {"summary": "The valence offsets were compared with published measurements on 103 pairs, whatever face was measured, and the conduction offsets on 40, many of them derived from measured gaps. They were 0.91 and 0.93 eV off (root mean square). Half of the valence offsets were within 0.38 eV, but 19 missed by over 1 eV, and the worst by 3.9 eV. Sorted afterwards, those with a face that is said to be made neutral by a partly filled plane, or with a warning of a field, did no better than predicting no change, and those with a gap of over 6 eV were about 1.2 eV off. The work and the dipole are unchecked. About a fifth of the library was added after this comparison: most of its magnets, ordered alloys and semimetals, every crystal of over 24 atoms, and those with Pr, Nd or a noble gas.", "properties": {"valence offset": {"bar": "missed, with a mean error in a change of 0.92 eV, against a bar of 0.35 and 1.76 for predicting no change", "least_change_taken_as_resolved": "0.95 eV"}, "conduction offset": {"bar": "missed, with a mean error in a change of 0.70 eV, against a bar of 0.35 and 1.42 for predicting no change", "least_change_taken_as_resolved": "0.95 eV"}}}, "warnings": ["Only those faces of In₂O₃ that have small cells were tried, so it may have one of lower energy.", "Nothing tests how far the two crystals would react in time, or whether this interface could be grown. Other faces, endings or oxygen contents can give very different values."], "caution": "Some of these results are doubtful; see the notes after them.", "substrate": {"formula": "In2O3", "space_group": "Ia-3", "lattice_lengths_A": [10.15, 10.15, 10.15], "face": "(100)", "cells_in_the_ending": 1, "outer_planes_before_relaxing": "O₂, In₂ at 1.2 Å, In₂ at 1.5 Å, O₆ at 2.3 Å (the cut goes through a plane of O₈, and leaves it partly filled, with O₂)", "on_the_relaxed_bare_face": "each element's outermost atom lies at a depth of 0.0 Å for O and 1.2 Å for In", "hse06_gap_eV": 2.6, "r2scan_rvv10_gap_without_spin_orbit_coupling_eV": 1.61, "spin_orbit_coupling_included": true, "bare_ionisation_energy_eV": 8.43, "bare_electron_affinity_eV": 5.82}, "film": {"formula": "Si2N2O", "space_group": "Cmc2_1", "lattice_lengths_A": [8.874, 5.489, 4.849], "face": "(110)", "cells_in_the_ending": 1, "outer_planes_before_relaxing": "SiN, O at 0.6 Å, N at 1.2 Å, Si₂ at 1.6 Å", "on_the_relaxed_bare_face": "each element's outermost atom lies at a depth of 0.0 Å for N, 0.4 Å for Si and 0.5 Å for O", "note": "The lattice lengths are the unstrained crystal's, and the bare levels the strained film's.", "hse06_gap_eV": 6.65, "r2scan_rvv10_gap_without_spin_orbit_coupling_eV": 5.54, "spin_orbit_coupling_included": false, "bare_ionisation_energy_eV": 7.83, "bare_electron_affinity_eV": 1.17}, "fit": "4 cells of Si₂N₂O(110) on 1 of In₂O₃(100), with [1-10] along [001], in 103.0 Å² and 320 atoms; the film is strained by +4.7% and −2.7% in the plane and +0.2% along its normal", "values": {"valence_offset_eV": 1.37, "conduction_offset_eV": 5.41, "work_of_separation_J_per_m2": 1.96, "shortest_distance_across_A": 1.61, "interface_dipole_eV": 0.77, "alignment": "staggered (type II), with the lower conduction edge in In₂O₃ and the higher valence edge in Si₂N₂O"}, "standard_errors": {}, "definitions": {"valence_offset_eV": "The film's valence edge less the substrate's.", "conduction_offset_eV": "The film's conduction edge less the substrate's.", "work_of_separation_J_per_m2": "The energy to part the interface into two relaxed slabs, with the film still strained.", "shortest_distance_across_A": "The shortest distance between an atom of the substrate and one of the film.", "interface_dipole_eV": "How far joining raises the film's levels against the substrate's, from where a common vacuum level puts them."}, "search": ["the learned potential PET-MAD, with D3's dispersion, relaxed 96 placings of 2 pairs of endings, and has a work of separation of 1.90 J/m² for this one", "In₂O₃ ends, before relaxing and in one cell of its face, in O₂, In₂ at 1.2 Å, In₂ at 1.5 Å, O₆ at 2.3 Å (the cut goes through a plane of O₈, and leaves it partly filled, with O₂)", "Si₂N₂O ends, before relaxing and in one cell of its face, in SiN, O at 0.6 Å, N at 1.2 Å, Si₂ at 1.6 Å"], "other_endings": ["in the same DFT with In₂O₃ ending in O, In₂ at 1.2 Å, In₂ at 1.5 Å, O₇ at 2.4 Å (the cut goes through a plane of O₈, and leaves it partly filled, with O), which ranks 0.52 J/m² behind: valence offset +0.30 eV, conduction offset +4.35 eV, dipole +0.77 eV and work of separation 1.59 J/m², with a bare ionisation energy of 7.35 eV for In₂O₃ and Si–O nearest across (its joined cell's furthest atom, of O, moved 1.27 Å; less sure, for states deep in a bare slab's gap, a rearranged joined cell and the start of a reaction or of mixing)"], "bonding": "shortest distance across 1.61 Å (Si–O, the film's atom first); contacts within 1.17 times their covalent radii and 0.7 Å of both atoms' shortest: Si–O 3.9 per nm² at 1.61–1.72 Å, N–In 3.9 per nm² at 2.05–2.40 Å, O–In 1.9 per nm² at 2.23–2.35 Å", "structure": {"cell_A": [[10.15, 0.0, 0.0], [0.0, 10.15, 0.0], [0.0, 0.0, 53.76]], "symbols": "O O In In In In O O O O O O O O O O In In In In In In In In O O O O O O O O O O O O In In In In In In In In O O O O O O O O O O O O In In In In In In In In O O O O O O O O O O O O In In In In In In In In O O O O O O O O O O O O In In In In In In In In O O O O O O O O O O O O In In In In In In In In O O O O O O O O O O O O In In In In In In In In O O O O O O O O O O In In In In O O N Si O N Si Si N O Si N N Si O N Si Si N O Si N N Si O N Si Si N O Si N N Si O N Si Si N O Si N N Si O N Si Si N O Si N N Si O N Si Si N O Si N N Si O N Si Si N O Si N N Si O N Si Si N O Si N N Si O N Si Si N O Si N N Si O N Si Si N O Si N N Si O N Si Si N O Si N N Si O N Si Si N O Si N N Si O N Si Si N O Si N N Si O N Si Si N O Si N N Si O N Si Si N O Si N N Si O N Si Si N O Si N", "substrate_atoms": 160, "positions_from_the_learned_potential_A": [[8.84, 6.26, 6.84], [6.41, 3.89, 6.84], [5.58, 2.58, 8.05], [9.66, 7.57, 8.05], [2.54, 10.15, 8.6], [7.62, 5.08, 8.07], [1.37, 8.39, 8.74], [8.96, 3.63, 9.08], [6.27, 6.53, 9.08], [3.72, 1.76, 8.74], [8.68, 9.07, 9.1], [6.56, 1.08, 9.11], [6.18, 3.77, 9.69], [1.16, 1.14, 9.59], [9.04, 6.38, 9.69], [3.92, 9.01, 9.59], [7.53, 7.68, 10.35], [7.7, 2.47, 10.35], [2.54, 2.45, 10.5], [2.54, 7.7, 10.5], [5.19, 0.32, 10.45], [9.93, 4.76, 10.53], [10.04, 9.84, 10.45], [5.3, 5.39, 10.53], [9.04, 1.22, 11.45], [3.9, 3.89, 11.37], [6.19, 8.94, 11.45], [1.18, 6.27, 11.37], [3.56, 1.08, 11.76], [1.52, 9.07, 11.76], [6.69, 6.25, 11.88], [8.54, 3.91, 11.88], [3.91, 6.62, 11.71], [6.31, 1.55, 11.91], [8.92, 8.61, 11.91], [1.17, 3.53, 11.7], [2.54, 5.07, 12.61], [7.61, 0.0, 12.67], [9.8, 2.53, 12.99], [0.31, 7.62, 12.97], [5.43, 7.62, 12.99], [4.77, 2.53, 12.97], [7.61, 5.08, 13.36], [2.54, 0.0, 13.33], [6.28, 3.51, 14.09], [3.87, 8.58, 14.09], [1.2, 1.57, 14.09], [8.95, 6.64, 14.09], [6.64, 9.04, 14.18], [8.58, 1.11, 14.18], [3.51, 3.96, 14.18], [1.57, 6.19, 14.18], [1.11, 8.95, 14.55], [6.19, 6.28, 14.55], [3.96, 1.2, 14.55], [9.04, 3.87, 14.55], [2.54, 2.54, 15.52], [2.54, 7.61, 15.52], [7.61, 7.61, 15.52], [7.61, 2.54, 15.52], [0.0, 5.42, 15.52], [5.08, 9.81, 15.52], [5.08, 4.73, 15.52], [0.0, 0.34, 15.52], [3.96, 6.28, 16.49], [9.04, 8.95, 16.49], [1.11, 3.87, 16.49], [6.19, 1.2, 16.49], [8.58, 6.19, 16.85], [6.64, 3.96, 16.85], [1.57, 1.11, 16.85], [3.51, 9.04, 16.85], [8.95, 1.57, 16.94], [1.2, 6.64, 16.94], [3.87, 3.51, 16.94], [6.28, 8.58, 16.94], [7.61, 0.0, 17.71], [2.54, 5.08, 17.71], [4.73, 7.61, 18.05], [5.42, 2.54, 18.05], [0.34, 2.54, 18.05], [9.81, 7.61, 18.05], [2.54, 0.0, 18.39], [7.61, 5.08, 18.39], [1.2, 8.58, 19.16], [8.95, 3.51, 19.16], [6.28, 6.64, 19.16], [3.87, 1.57, 19.16], [1.57, 3.96, 19.25], [3.51, 6.19, 19.25], [8.58, 9.04, 19.25], [6.64, 1.11, 19.25], [6.19, 3.87, 19.62], [1.11, 1.2, 19.62], [9.04, 6.28, 19.62], [3.96, 8.95, 19.62], [7.61, 7.61, 20.59], [7.61, 2.54, 20.59], [2.54, 2.54, 20.59], [2.54, 7.61, 20.59], [5.08, 0.34, 20.59], [0.0, 4.73, 20.59], [0.0, 9.81, 20.59], [5.08, 5.42, 20.59], [9.04, 1.2, 21.56], [3.96, 3.87, 21.56], [6.19, 8.95, 21.56], [1.11, 6.28, 21.56], [3.51, 1.11, 21.93], [1.57, 9.04, 21.93], [6.64, 6.19, 21.93], [8.58, 3.96, 21.93], [3.87, 6.64, 22.02], [6.28, 1.57, 22.02], [8.95, 8.58, 22.02], [1.2, 3.51, 22.02], [2.54, 5.07, 22.73], [7.6, 10.15, 22.72], [9.85, 2.53, 23.12], [0.38, 7.58, 23.11], [5.39, 7.62, 23.09], [4.67, 2.57, 23.14], [7.64, 5.07, 23.48], [2.51, 0.04, 23.44], [6.25, 3.55, 24.39], [3.87, 8.66, 24.13], [1.18, 1.52, 24.22], [9.01, 6.58, 24.4], [6.65, 9.01, 24.33], [8.52, 1.15, 24.29], [3.46, 3.98, 24.23], [1.65, 6.21, 24.24], [1.16, 8.87, 24.65], [6.29, 6.28, 24.74], [3.87, 1.32, 24.76], [9.0, 3.83, 24.85], [2.52, 2.31, 26.18], [2.6, 7.7, 25.77], [7.64, 7.64, 25.64], [7.54, 2.46, 25.63], [0.26, 5.33, 25.58], [5.09, 9.96, 25.44], [4.84, 4.87, 25.51], [10.05, 0.15, 25.39], [4.18, 6.5, 26.6], [8.77, 9.08, 26.52], [1.07, 3.87, 26.88], [6.47, 0.97, 26.56], [0.7, 1.12, 26.92], [3.81, 9.23, 26.84], [8.22, 2.13, 28.27], [1.21, 6.57, 26.91], [3.96, 3.7, 26.94], [6.88, 7.8, 28.14], [7.73, 0.03, 27.94], [2.66, 5.17, 27.85], [4.67, 8.04, 28.27], [0.23, 2.54, 28.29], [2.42, 2.14, 28.42], [2.95, 7.02, 28.75], [8.91, 6.98, 46.92], [9.24, 5.46, 46.54], [0.58, 4.89, 46.45], [8.14, 4.43, 45.84], [8.35, 2.7, 45.57], [1.66, 5.26, 45.26], [6.9, 6.97, 44.98], [9.39, 7.66, 44.3], [0.79, 2.73, 43.86], [1.19, 4.45, 43.8], [0.95, 6.98, 42.34], [1.31, 5.27, 42.28], [7.89, 5.07, 41.73], [0.25, 4.44, 41.19], [0.48, 2.73, 40.89], [9.02, 5.27, 40.58], [9.24, 6.98, 40.28], [1.62, 7.6, 39.75], [8.19, 2.73, 39.19], [8.55, 4.45, 39.12], [8.28, 6.98, 37.67], [8.65, 5.27, 37.6], [0.01, 5.07, 37.05], [7.6, 4.44, 36.51], [7.82, 2.73, 36.21], [1.13, 5.27, 35.9], [1.36, 6.98, 35.6], [8.96, 7.6, 35.07], [0.3, 2.73, 34.5], [0.62, 4.45, 34.47], [0.31, 6.97, 32.94], [0.72, 5.26, 32.93], [7.35, 5.09, 32.25], [9.83, 4.45, 31.83], [10.03, 2.75, 31.57], [8.45, 5.24, 31.04], [8.58, 7.0, 30.73], [0.98, 7.62, 30.37], [7.73, 2.82, 29.78], [8.19, 4.39, 29.64], [3.83, 6.98, 46.92], [4.17, 5.46, 46.54], [5.65, 4.89, 46.45], [3.06, 4.43, 45.84], [3.27, 2.7, 45.57], [6.74, 5.26, 45.26], [1.82, 6.97, 44.98], [4.31, 7.66, 44.3], [5.86, 2.73, 43.86], [6.26, 4.45, 43.8], [6.02, 6.98, 42.34], [6.38, 5.27, 42.28], [2.82, 5.07, 41.73], [5.33, 4.44, 41.19], [5.56, 2.73, 40.89], [3.94, 5.27, 40.58], [4.17, 6.98, 40.28], [6.69, 7.6, 39.75], [3.11, 2.73, 39.19], [3.47, 4.45, 39.12], [3.21, 6.98, 37.67], [3.58, 5.27, 37.6], [5.08, 5.07, 37.05], [2.52, 4.44, 36.51], [2.75, 2.73, 36.21], [6.21, 5.27, 35.9], [6.44, 6.98, 35.6], [3.88, 7.6, 35.07], [5.39, 2.74, 34.48], [5.78, 4.44, 34.44], [5.55, 6.97, 33.03], [5.88, 5.26, 32.89], [2.25, 4.94, 32.5], [4.8, 4.4, 31.85], [5.08, 2.72, 31.47], [3.34, 5.2, 31.31], [3.47, 6.93, 31.29], [5.89, 7.52, 30.37], [2.65, 2.74, 29.87], [2.89, 4.41, 29.87], [8.91, 1.91, 46.92], [9.24, 0.39, 46.54], [0.58, 9.97, 46.45], [8.14, 9.5, 45.84], [8.35, 7.78, 45.57], [1.66, 0.18, 45.26], [6.9, 1.9, 44.98], [9.39, 2.59, 44.3], [0.79, 7.81, 43.86], [1.19, 9.52, 43.8], [0.95, 1.91, 42.34], [1.31, 0.2, 42.28], [7.89, 10.14, 41.73], [0.25, 9.51, 41.19], [0.48, 7.8, 40.89], [9.02, 0.19, 40.58], [9.24, 1.9, 40.28], [1.62, 2.52, 39.75], [8.19, 7.81, 39.19], [8.55, 9.52, 39.12], [8.28, 1.91, 37.67], [8.65, 0.19, 37.6], [0.01, 10.14, 37.05], [7.6, 9.51, 36.51], [7.82, 7.8, 36.21], [1.13, 0.19, 35.9], [1.36, 1.9, 35.6], [8.96, 2.52, 35.07], [0.3, 7.8, 34.47], [0.69, 9.52, 34.43], [0.39, 1.91, 32.99], [0.77, 0.18, 32.87], [7.38, 0.04, 32.49], [9.81, 9.5, 31.83], [9.96, 7.8, 31.47], [8.42, 0.21, 31.25], [8.69, 1.89, 30.92], [1.01, 2.5, 30.38], [7.4, 7.88, 29.78], [7.82, 9.53, 29.88], [3.83, 1.91, 46.92], [4.17, 0.39, 46.54], [5.65, 9.97, 46.45], [3.06, 9.5, 45.84], [3.27, 7.78, 45.57], [6.74, 0.18, 45.26], [1.82, 1.9, 44.98], [4.31, 2.59, 44.3], [5.86, 7.81, 43.86], [6.26, 9.52, 43.8], [6.02, 1.91, 42.34], [6.38, 0.2, 42.28], [2.82, 10.14, 41.73], [5.33, 9.51, 41.19], [5.56, 7.8, 40.89], [3.94, 0.19, 40.58], [4.17, 1.9, 40.28], [6.69, 2.52, 39.75], [3.11, 7.81, 39.19], [3.47, 9.52, 39.12], [3.21, 1.91, 37.67], [3.58, 0.19, 37.6], [5.08, 10.14, 37.05], [2.52, 9.51, 36.51], [2.75, 7.8, 36.21], [6.21, 0.19, 35.9], [6.44, 1.9, 35.6], [3.88, 2.52, 35.07], [5.39, 7.81, 34.52], [5.75, 9.52, 34.48], [5.51, 1.92, 32.97], [5.86, 0.21, 32.97], [2.24, 0.01, 32.25], [4.8, 9.5, 31.96], [4.89, 7.79, 31.67], [3.47, 0.14, 31.16], [3.69, 1.86, 30.91], [6.19, 2.5, 30.26], [2.55, 7.81, 30.1], [3.24, 9.31, 29.82]], "relaxed_positions_A": [[8.84, 6.26, 6.84], [6.41, 3.89, 6.84], [5.58, 2.58, 8.05], [9.66, 7.57, 8.05], [2.54, 10.15, 8.6], [7.62, 5.08, 8.07], [1.37, 8.39, 8.74], [8.96, 3.63, 9.08], [6.27, 6.53, 9.08], [3.72, 1.76, 8.74], [8.68, 9.07, 9.1], [6.56, 1.08, 9.11], [6.18, 3.77, 9.69], [1.16, 1.14, 9.59], [9.04, 6.38, 9.69], [3.92, 9.01, 9.59], [7.53, 7.68, 10.35], [7.7, 2.47, 10.35], [2.54, 2.45, 10.5], [2.54, 7.7, 10.5], [5.19, 0.32, 10.45], [9.93, 4.76, 10.53], [10.04, 9.84, 10.45], [5.3, 5.39, 10.53], [9.04, 1.22, 11.45], [3.9, 3.89, 11.37], [6.19, 8.94, 11.45], [1.18, 6.27, 11.37], [3.56, 1.08, 11.76], [1.52, 9.07, 11.76], [6.69, 6.25, 11.88], [8.54, 3.91, 11.88], [3.91, 6.62, 11.71], [6.31, 1.55, 11.91], [8.92, 8.61, 11.91], [1.17, 3.53, 11.7], [2.54, 5.07, 12.61], [7.61, 0.0, 12.67], [9.8, 2.53, 12.99], [0.31, 7.62, 12.97], [5.43, 7.62, 12.99], [4.77, 2.53, 12.97], [7.61, 5.08, 13.36], [2.54, 0.0, 13.33], [6.28, 3.51, 14.09], [3.87, 8.58, 14.09], [1.2, 1.57, 14.09], [8.95, 6.64, 14.09], [6.64, 9.04, 14.18], [8.58, 1.11, 14.18], [3.51, 3.96, 14.18], [1.57, 6.19, 14.18], [1.11, 8.95, 14.55], [6.19, 6.28, 14.55], [3.96, 1.2, 14.55], [9.04, 3.87, 14.55], [2.54, 2.54, 15.52], [2.54, 7.61, 15.52], [7.61, 7.61, 15.52], [7.61, 2.54, 15.52], [0.0, 5.42, 15.52], [5.08, 9.81, 15.52], [5.08, 4.73, 15.52], [0.0, 0.34, 15.52], [3.96, 6.28, 16.49], [9.04, 8.95, 16.49], [1.11, 3.87, 16.49], [6.19, 1.2, 16.49], [8.58, 6.19, 16.85], [6.64, 3.96, 16.85], [1.57, 1.11, 16.85], [3.51, 9.04, 16.85], [8.95, 1.57, 16.94], [1.2, 6.64, 16.94], [3.87, 3.51, 16.94], [6.28, 8.58, 16.94], [7.61, 0.0, 17.71], [2.54, 5.08, 17.71], [4.73, 7.61, 18.05], [5.42, 2.54, 18.05], [0.34, 2.54, 18.05], [9.81, 7.61, 18.05], [2.54, 0.0, 18.39], [7.61, 5.08, 18.39], [1.2, 8.58, 19.16], [8.95, 3.51, 19.16], [6.28, 6.64, 19.16], [3.87, 1.57, 19.16], [1.57, 3.96, 19.25], [3.51, 6.19, 19.25], [8.58, 9.04, 19.25], [6.64, 1.11, 19.25], [6.19, 3.87, 19.62], [1.11, 1.2, 19.62], [9.04, 6.28, 19.62], [3.96, 8.95, 19.62], [7.61, 7.61, 20.59], [7.61, 2.54, 20.59], [2.54, 2.54, 20.59], [2.54, 7.61, 20.59], [5.08, 0.34, 20.59], [0.0, 4.73, 20.59], [0.0, 9.81, 20.59], [5.08, 5.42, 20.59], [9.04, 1.2, 21.56], [3.96, 3.87, 21.56], [6.19, 8.95, 21.56], [1.11, 6.28, 21.56], [3.51, 1.11, 21.93], [1.57, 9.04, 21.93], [6.64, 6.19, 21.93], [8.58, 3.96, 21.93], [3.87, 6.64, 22.02], [6.28, 1.57, 22.02], [8.95, 8.58, 22.02], [1.2, 3.51, 22.02], [2.56, 5.08, 22.75], [7.62, 10.14, 22.77], [9.86, 2.55, 23.18], [0.37, 7.62, 23.12], [5.42, 7.59, 23.11], [4.74, 2.58, 23.16], [7.66, 5.06, 23.52], [2.52, 0.07, 23.46], [6.32, 3.49, 24.45], [3.88, 8.66, 24.07], [1.26, 1.61, 24.48], [9.0, 6.64, 24.37], [6.69, 8.92, 24.28], [8.62, 1.13, 24.25], [3.49, 3.97, 24.27], [1.66, 6.27, 24.21], [1.17, 8.97, 24.65], [6.34, 6.26, 24.76], [3.93, 1.32, 24.7], [9.04, 3.88, 24.79], [2.66, 2.53, 26.02], [2.59, 7.71, 25.74], [7.64, 7.66, 25.74], [7.68, 2.41, 25.78], [0.23, 5.42, 25.53], [5.1, 9.91, 25.38], [4.97, 4.85, 25.55], [10.1, 0.22, 25.52], [4.13, 6.48, 26.47], [8.94, 8.99, 26.56], [1.1, 3.93, 26.72], [6.61, 0.71, 26.32], [-0.66, 1.55, 26.98], [3.75, 9.26, 26.75], [7.41, 2.29, 28.1], [1.16, 6.63, 26.87], [4.07, 3.72, 26.99], [6.85, 7.7, 27.96], [7.93, 0.2, 27.85], [2.69, 5.23, 27.75], [4.63, 8.23, 28.27], [-0.02, 3.06, 28.29], [2.15, 2.1, 28.17], [2.94, 7.09, 28.6], [8.83, 6.98, 46.78], [9.17, 5.46, 46.4], [0.51, 4.89, 46.31], [8.07, 4.42, 45.7], [8.28, 2.7, 45.44], [1.59, 5.25, 45.12], [6.82, 6.97, 44.84], [9.32, 7.66, 44.16], [0.72, 2.73, 43.72], [1.12, 4.45, 43.67], [0.87, 6.98, 42.2], [1.24, 5.27, 42.14], [7.82, 5.06, 41.59], [0.18, 4.43, 41.05], [0.41, 2.72, 40.75], [8.95, 5.26, 40.44], [9.17, 6.97, 40.14], [1.54, 7.59, 39.61], [8.12, 2.73, 39.05], [8.48, 4.44, 38.99], [8.21, 6.98, 37.53], [8.58, 5.26, 37.46], [-0.06, 5.06, 36.91], [7.53, 4.43, 36.37], [7.75, 2.72, 36.07], [1.06, 5.26, 35.76], [1.29, 6.97, 35.46], [8.89, 7.59, 34.93], [0.23, 2.72, 34.37], [0.54, 4.44, 34.33], [0.21, 6.97, 32.8], [0.6, 5.25, 32.81], [7.17, 5.04, 31.86], [9.71, 4.43, 31.72], [9.92, 2.72, 31.42], [8.44, 5.23, 30.84], [8.53, 6.97, 30.54], [0.91, 7.59, 30.22], [7.53, 2.84, 29.62], [8.39, 4.3, 29.4], [3.76, 6.98, 46.78], [4.1, 5.46, 46.4], [5.58, 4.89, 46.31], [2.99, 4.42, 45.7], [3.2, 2.7, 45.44], [6.66, 5.25, 45.12], [1.75, 6.97, 44.84], [4.24, 7.66, 44.16], [5.79, 2.73, 43.72], [6.19, 4.45, 43.67], [5.95, 6.98, 42.2], [6.31, 5.27, 42.14], [2.74, 5.06, 41.59], [5.26, 4.43, 41.05], [5.49, 2.72, 40.75], [3.87, 5.26, 40.44], [4.1, 6.97, 40.14], [6.62, 7.59, 39.61], [3.04, 2.73, 39.05], [3.4, 4.44, 38.99], [3.14, 6.98, 37.53], [3.51, 5.26, 37.46], [5.01, 5.06, 36.91], [2.45, 4.43, 36.37], [2.68, 2.72, 36.07], [6.14, 5.26, 35.76], [6.36, 6.97, 35.46], [3.81, 7.59, 34.93], [5.31, 2.74, 34.36], [5.75, 4.44, 34.27], [5.51, 6.97, 32.88], [5.8, 5.25, 32.72], [2.1, 4.96, 32.31], [4.62, 4.41, 31.78], [4.9, 2.75, 31.39], [3.22, 5.2, 31.16], [3.41, 6.93, 31.13], [5.83, 7.55, 30.19], [2.52, 2.7, 29.65], [2.78, 4.38, 29.71], [8.83, 1.9, 46.78], [9.17, 0.39, 46.4], [0.51, 9.96, 46.31], [8.07, 9.5, 45.7], [8.28, 7.77, 45.44], [1.59, 0.18, 45.12], [6.82, 1.9, 44.84], [9.32, 2.58, 44.16], [0.72, 7.8, 43.72], [1.12, 9.52, 43.67], [0.87, 1.9, 42.2], [1.24, 0.19, 42.14], [7.82, 10.14, 41.59], [0.18, 9.51, 41.05], [0.41, 7.8, 40.75], [8.95, 0.19, 40.44], [9.17, 1.9, 40.14], [1.54, 2.52, 39.61], [8.12, 7.8, 39.05], [8.48, 9.52, 38.99], [8.21, 1.9, 37.53], [8.58, 0.19, 37.46], [-0.06, 10.14, 36.91], [7.53, 9.51, 36.37], [7.75, 7.8, 36.07], [1.06, 0.19, 35.76], [1.29, 1.9, 35.46], [8.89, 2.52, 34.93], [0.22, 7.8, 34.35], [0.62, 9.51, 34.28], [0.28, 1.89, 32.84], [0.68, 0.17, 32.74], [7.3, 0.09, 32.33], [9.73, 9.5, 31.66], [9.89, 7.8, 31.32], [8.33, 0.2, 31.09], [8.6, 1.87, 30.65], [0.92, 2.51, 30.23], [7.36, 7.87, 29.59], [7.74, 9.52, 29.72], [3.76, 1.9, 46.78], [4.1, 0.39, 46.4], [5.58, 9.96, 46.31], [2.99, 9.5, 45.7], [3.2, 7.77, 45.44], [6.66, 0.18, 45.12], [1.75, 1.9, 44.84], [4.24, 2.58, 44.16], [5.79, 7.8, 43.72], [6.19, 9.52, 43.67], [5.95, 1.9, 42.2], [6.31, 0.19, 42.14], [2.74, 10.14, 41.59], [5.26, 9.51, 41.05], [5.49, 7.8, 40.75], [3.87, 0.19, 40.44], [4.1, 1.9, 40.14], [6.62, 2.52, 39.61], [3.04, 7.8, 39.05], [3.4, 9.52, 38.99], [3.14, 1.9, 37.53], [3.51, 0.19, 37.46], [5.01, 10.14, 36.91], [2.45, 9.51, 36.37], [2.68, 7.8, 36.07], [6.14, 0.19, 35.76], [6.36, 1.9, 35.46], [3.81, 2.52, 34.93], [5.32, 7.8, 34.39], [5.68, 9.51, 34.33], [5.37, 1.91, 32.84], [5.78, 0.21, 32.84], [2.16, 0.02, 32.11], [4.73, 9.5, 31.8], [4.84, 7.78, 31.53], [3.38, 0.15, 31.03], [3.6, 1.85, 30.69], [6.08, 2.74, 30.28], [2.48, 7.82, 29.96], [3.14, 9.33, 29.69]], "largest_force_eV_per_A": 0.044}, "notes_on_the_results": {"warnings": ["In₂O₃'s bare levels, and so the dipole, are those of its partly filled plane, and may be far from a real surface's. So may the line-up, where the crystals hardly bond.", "The joined cell has rearranged, moving an atom of O in In₂O₃ by 2.3 Å, and another search could end elsewhere.", "The crystals have begun to react or mix, and the values include that. These atoms have lost at least half of their shortest bonds to their own crystal, and are bonded to the other: 2 O of In₂O₃ (from In to Si)."]}, "run_times": ["structure search with the learned potential PET-MAD and D3 (320 atoms): 1,719 s on 16 vCPUs (Intel Xeon).", "r²SCAN+rVV10 potentials and edges of a bulk crystal in our DFT code, 2 runs (10 to 40 atoms): 12 to 42 s each on 16 vCPUs (AMD EPYC, Intel Xeon).", "HSE06 band edges of a bulk crystal in our DFT code (40 atoms): 15 s on 60 vCPUs (AMD EPYC).", "HSE06 band edges of a bulk crystal in our DFT code (10 atoms): 7 s on 16 vCPUs (AMD EPYC).", "r²SCAN+rVV10 relaxation of a slab in our DFT code, 5 runs (160 to 320 atoms): 227 to 1,524 s each on 16 vCPUs (AMD EPYC, Intel Xeon).", "r²SCAN+rVV10 single point of a slab in our DFT code, 5 runs (160 to 320 atoms): 32 to 375 s each on 16 vCPUs (AMD EPYC)."]}